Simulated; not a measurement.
{"film": "amorphous In–Ga–Zn oxide (In:Ga:Zn = 2:2:1)", "defect": "one added F", "series": "Added F atoms in amorphous In–Ga–Zn oxide (In:Ga:Zn = 2:2:1), from site to site", "method": "Plane-wave PAW DFT in our DFT code, at the one k-point (¼, ¼, ¼) and at the film's own fixed lattice. r²SCAN found the structures, with the middle of a smooth cutoff at 330 eV in the searches and then at 540 eV. HSE06, DD-PBE0 and HISS are single points at those structures, at 510 eV. DD-PBE0 has 1/ε∞ = 0.278 of exact exchange, by the film's calculated ε∞, and HISS is a double range-separated hybrid. An even number of electrons was relaxed without spin, and then tested for a lower magnetic state in r²SCAN, but not in the hybrids. \"HSE06, relaxed\" is no single point, but has each structure converged again in HSE06. At each charge DFT relaxed starting structures about the site. Where a first round of those gave a form of the wanted sort, with an even number of electrons, a learned potential proposed more. The lowest form of that sort was taken, which needn't be the lowest in the cell. Where hops were searched, it then settled, step by step, into any lower minimum that it reaches with its charge kept, either over less than 0.2 eV or, if that minimum is no hop away, by a way no higher than its lowest hop. The film wasn't annealed about it. Only the ion F⁻ was searched, between the film's atoms or in the place of an O that it pushes out. The first starts lay within about 3.5 Å of the chosen O, and were followed wherever they relaxed to. A hop moves the defect by over 1.5 Å, or changes which anions are bonded to each other. It keeps its charge all the way, and in r²SCAN has a barrier back of at least 0.15 eV. Ways on which the charge leaves for a band weren't aimed at, and don't count. A move of under 2.5 Å counts only if the ion both loses a metal and gains one. Changing places with an O was hardly searched. A hop may only cross the void that it's in, and leaving that can take several times as much, so the lowest doesn't show how mobile it is. A hop's barrier is r²SCAN's highest saddle over the start, with no zero-point energy or correction for images. Where it has several, those within 0.1 eV of that one were tested too, and some lower ones, as where its prefactor is large. Its rate adds the waiting time over any of them that lengthens the wait by a quarter or more in some method. An untested one may still be the slowest. A rate is along that one way, and counts no time in any minimum but the start. A hop's end may fall further. A single hop may be undone, so these aren't the activation energies of diffusion. Climbing-image nudged elastic bands (NEBs) ran towards the likeliest neighbouring minima. A saddle was sought at each hump, and any that converged was relaxed down both sides, until saddles, or NEBs with no hump, joined the two ends, or a few rounds had run. The lowest hops found are given, with each sort of end in turn. Rates are from harmonic transition-state theory with quantum modes and no thermal expansion, times Skodje and Truhlar's tunnelling factor for a parabolic barrier. A prefactor is one saddle's rate divided by exp(−barrier/kT), so it includes the zero-point energy, which the barrier leaves out. Every method's rate has r²SCAN's prefactor, in which any other mode within 15 cm⁻¹ of zero counts as 15. The modes are the whole cell's, at the lower cutoff. Structures and charges are r²SCAN's. A way that was still unjoined after a few rounds of NEBs was dropped, unless those put it under every joined hop, in which case more were run. In, Ga and Zn count as bonded to O, F or N within 2.65, 2.35 and 2.5 Å, and to Cl within 0.35 more. Two anions are bonded within 2.1 Å, or 2.3 with Cl. A metal's count of O leaves out an added O₂. Its bond to O is broken or made if it passes that length by 0.15 Å on both sides.", "film's_making": "The film is modelled by 8 cubic, periodic and stoichiometric cells of 168 atoms, with no surface and no hydrogen of their own. A learned potential cooled each from a melt, at 10 K/ps from 1,900 to 700 K, at no pressure. r²SCAN relaxed the cells to zero pressure, though a cube keeps a shear stress of about 1 GPa, and aged them: it put a vacancy (neutral, and +2) or a proton at each O, or a hydride beside each metal atom, relaxed, undid that and relaxed again, and kept any form that was over 0.04 eV lower with no O–O or metal–metal bond. A wider search can still find lower ones. A sputtered or ALD film isn't made so, and its structure may differ.", "known_errors": "At 14 sites of seven such defects in two compositions, r²SCAN's search was repeated with about twice the starts and paths. Two, of F and Cl in an O's place, found lower starts and hadn't ended. Of the others' 14 lowest barriers, eight stayed within 0.05 eV, and six fell, by 3 to 23%, so a lower hop is often missed. Converged again in cells four times as large, in r²SCAN at the lower cutoff, 13 barriers moved by 0.06 eV (root mean square; 4% of their mean), and one of them by about 20%. Another, which moves 26 atoms, didn't converge there. At the same structures, 94 r²SCAN barriers, none of them O₂'s, differed in VASP by 0.05 eV (root mean square; 4% of their mean), and the oxide ion's by 9%. Against the RPA at the same structures, 131 barriers of F, Cl, N₂ and the oxide ion differed by 8% in r²SCAN, 4% in HSE06, 5% in DD-PBE0 and 14% in HISS (root mean squares, over their mean of 1.3 eV). These defects' prefactors weren't tested, and nor was the harmonic approximation.", "lab_check": "We know of no measured barrier or rate that is surely this defect's, so these values are unchecked.", "cell": {"atoms": "In28 Ga28 Zn14 O98", "side_Å": 12.9, "film's_density_g/cm³": 5.88}, "site": "cell 2, site 108, an O that was chosen at random, apart from its cell's others", "charges": [{"charge": "−1", "start": {"it_is": "a fluoride ion", "its_anions": [{"atom": "F", "its_metals_(and_how_many_O_each_has)": "In at 2.18 Å (5 O), In at 2.32 Å (5 O)", "Bader_charge_e": -0.81}]}, "search": "21 relaxations at neighbouring places, 37 NEBs and 31 saddles, some of which may be the same", "hops": [{"hop": "F moves to another place", "its_move_Å": 2.92, "its_metals": {"kept": "In", "lost": "In", "gained": "GaZn"}, "saddles_on_the_way": 1, "film's_change": {"furthest_move": "F by 2.92 Å", "move_over_0.5_Å": "1 F, 2 Zn and 2 O", "bonds_broken": "1 In–O and 3 Zn–O", "bonds_made": "1 Zn–O"}, "saddle": {"its_unstable_mode_moves_most": "F", "its_anions": [{"atom": "F", "its_metals_(and_how_many_O_each_has)": "In at 2.12 Å (5 O), Zn at 2.13 Å (3 O)", "Bader_charge_e": -0.81}], "atoms_within_3.5_Å_of_the_moving_F_xyz": "F 0.00 0.00 0.00; In -0.81 0.49 1.90; Zn 2.04 0.26 0.58; O -2.17 1.43 0.33; O 2.27 -1.29 -0.45; O 1.36 0.11 2.49; O 0.17 -0.16 -2.90; O -0.63 -1.56 2.46; In -1.43 -1.44 -2.21; Ga 1.24 -2.80 -0.53; Zn 2.12 -0.57 -2.25; O 2.52 2.13 0.55; O -0.43 2.63 2.09; Ga 1.28 -1.83 2.59; O 2.49 1.28 -2.03", "imaginary_wavenumber_cm⁻¹": 47}, "end": {"it_is": "a fluoride ion", "its_anions": [{"atom": "F", "its_metals_(and_how_many_O_each_has)": "Ga at 1.90 Å (4 O), Zn at 2.20 Å (3 O), In at 2.42 Å (5 O)", "Bader_charge_e": -0.79}]}, "end_over_the_start_eV": {"r²SCAN": 0.04, "HSE06": 0.02, "DD-PBE0": 0.03, "HISS": 0.08}, "barrier_eV": {"r²SCAN": 0.54, "HSE06": 0.47, "DD-PBE0": 0.46, "HISS": 0.41, "HSE06, relaxed": 0.47}, "barrier's_range_across_methods": {"eV": 0.13, "percent_of_their_mean": 27}, "zero-point_change_eV": 0.03, "rates": {"100 °C": {"prefactor_THz": 1.3, "log10_of_the_rate_per_second": {"r²SCAN": 4.8, "HSE06": 5.8, "DD-PBE0": 5.9, "HISS": 6.5, "HSE06, relaxed": 5.8}, "range_in_decades": 1.7}, "250 °C": {"prefactor_THz": 1.6, "log10_of_the_rate_per_second": {"r²SCAN": 7.0, "HSE06": 7.7, "DD-PBE0": 7.8, "HISS": 8.2, "HSE06, relaxed": 7.7}, "range_in_decades": 1.2}, "400 °C": {"prefactor_THz": 1.8, "log10_of_the_rate_per_second": {"r²SCAN": 8.2, "HSE06": 8.8, "DD-PBE0": 8.8, "HISS": 9.1, "HSE06, relaxed": 8.7}, "range_in_decades": 1.0}}, "notes": ["At the end, relaxing in HSE06 led to another structure, with a move of 0.8 Å, so that has no value."]}, {"hop": "F moves to another place", "its_move_Å": 3.93, "its_metals": {"kept": "none", "lost": "In2", "gained": "InGa"}, "saddles_on_the_way": 2, "film's_change": {"furthest_move": "F by 3.93 Å", "move_over_0.5_Å": "1 F, 3 Zn, 8 O and 4 In", "bonds_broken": "3 In–O, 1 Ga–O and 4 Zn–O", "bonds_made": "4 In–O and 3 Zn–O"}, "saddle": {"its_unstable_mode_moves_most": "F", "its_anions": [{"atom": "F", "its_metals_(and_how_many_O_each_has)": "Ga at 1.88 Å (4 O), In at 2.07 Å (5 O)", "Bader_charge_e": -0.8}], "atoms_within_3.5_Å_of_the_moving_F_xyz": "F 0.00 0.00 0.00; Ga 1.54 1.07 -0.03; In -1.47 -1.44 -0.21; O 0.70 1.66 -1.66; O 1.62 0.40 1.83; O -2.04 -0.48 1.59; O 0.00 -2.55 0.86; O -2.26 -0.14 -1.61; Ga -0.84 0.40 2.70; O 2.97 -0.05 -0.48; O -0.13 2.05 2.67", "imaginary_wavenumber_cm⁻¹": 106}, "end": {"it_is": "a fluoride ion", "its_anions": [{"atom": "F", "its_metals_(and_how_many_O_each_has)": "In at 2.12 Å (5 O), Ga at 2.20 Å (4 O)", "Bader_charge_e": -0.8}]}, "end_over_the_start_eV": {"r²SCAN": 0.77, "HSE06": 0.73, "DD-PBE0": 0.75, "HISS": 0.83, "HSE06, relaxed": 0.73}, "barrier_eV": {"r²SCAN": 1.39, "HSE06": 1.27, "DD-PBE0": 1.26, "HISS": 1.29, "HSE06, relaxed": 1.26}, "barrier's_range_across_methods": {"eV": 0.13, "percent_of_their_mean": 10}, "zero-point_change_eV": 0.02, "rates": {"100 °C": {"prefactor_THz": 0.37, "log10_of_the_rate_per_second": {"r²SCAN": -7.2, "HSE06": -5.6, "DD-PBE0": -5.5, "HISS": -5.9, "HSE06, relaxed": -5.4}, "range_in_decades": 1.7}, "250 °C": {"prefactor_THz": 0.4, "log10_of_the_rate_per_second": {"r²SCAN": -1.8, "HSE06": -0.6, "DD-PBE0": -0.6, "HISS": -0.8, "HSE06, relaxed": -0.5}, "range_in_decades": 1.2}, "400 °C": {"prefactor_THz": 0.42, "log10_of_the_rate_per_second": {"r²SCAN": 1.2, "HSE06": 2.1, "DD-PBE0": 2.2, "HISS": 1.9, "HSE06, relaxed": 2.2}, "range_in_decades": 1.0}}, "notes": ["Much of the cell rearranges on the way, so its barrier and prefactor may depend strongly on the cell's size."]}], "barriers_of_the_other_hops_that_were_found,_in_r²SCAN_at_the_lower_cutoff_eV": [1.59, 2.57]}], "note_on_the_runs": "A run of rough relaxations has up to four, with the time of all and the steps of the longest.", "run_times": ["rough r²SCAN relaxations of a search, in our DFT code, 6 runs (169 atoms): 141 to 803 s each on 4 vCPUs (AMD EPYC).", "rough r²SCAN bands, with their saddles and descents, in our DFT code, 37 runs (169 atoms): 278 to 5,708 s each on 4 vCPUs (AMD EPYC, AMD EPYC 9755, Intel Xeon).", "r²SCAN saddle search and single point, in our DFT code, 2 runs (169 atoms): 221 to 241 s each on 8 vCPUs (AMD EPYC).", "single points in HSE06, DD-PBE0, HISS, with the search for lower states, in our DFT code, 4 runs (169 atoms): 39 to 41 s each on one H100.", "HSE06 saddle search and single point, in our DFT code, 2 runs (169 atoms): 30 to 32 s each on one H100.", "r²SCAN relaxation and single point, in our DFT code, 2 runs (169 atoms): 183 to 187 s each on 8 vCPUs (AMD EPYC).", "HSE06 relaxation and single point, in our DFT code, 2 runs (169 atoms): 23 to 27 s each on one H100.", "the whole cell's rough r²SCAN force constants, by finite differences, in our DFT code, 3 runs (169 atoms): 198 to 203 s each on one H100."]}